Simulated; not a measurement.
{"property": "cleavage with guests", "host": "Cu", "host_structure": "fcc", "plane": "(1 0 0)", "guest": "Al on Cu sites", "coverage": "3.92 per nm², which is 1 in 4 of the plane's own cells", "series": ["The cleavage of fcc Cu on (1 0 0), with guests on Cu sites, 1 in 4 cells", "The cleavage of fcc Cu on (1 0 0), with Al on Cu sites"], "definition": "The guests lie in an ordered sheet at the cut. The work of separation is the energy to part the crystal at a cut, per unit area, and so is the sum of the two new faces' energies. The rigid one moves the two sides apart with no atom relaxed, and the traction is its slope with the opening. The relaxed work's change for each guest is the guest's energy on the new face less that in the crystal, which is the segregation energy in Rice and Wang's theory of embrittlement. A negative one weakens the crystal. The number of guests is fixed, as in a fast fracture, and every cell is neutral. The relaxed work takes them from their lowest form in the crystal to their lowest on a face, and the rigid one parts the crystal as it has relaxed around them. The rigid values are those of one cut. The cut one layer further along, or one that leaves the guests on the other half, can be weaker. Other defects of the same atoms in the crystal, such as an interstitial guest beside a vacancy, weren't searched, and may be lower. The z axis is the plane's normal, so a slab's upper face is (1 0 0).", "method": "r²SCAN in VASP 6.6.1 (a patched build), on 32 sites that are 14.3 Å thick, in a cell of 5.05 × 5.05 Å, with about 12.5 Å of vacuum once they're apart. The learned potential PET-MAD ranked the plane's cuts, of which r²SCAN's lowest was taken, and searched the clean faces for a reconstruction in this cell. It then relaxed the guest from the faces' outermost Cu sites, and from each sort of Cu site in the crystal, in 22 relaxations. r²SCAN relaxed the lowest forms, and every value and structure here is DFT's. In the crystal the plane's lattice and the cell's lean were held, and its height relaxed on the coarser mesh, so the traction at no opening isn't quite zero. The guest was given no moment of its own in its relaxations. Proposed forms in which a layer peels off, or a whole dense plane of a clean face slides onto other sites, were left out, since in a metastable crystal they begin another phase. The slab's middle, with 8 of its atoms, was held as in the crystal. The rest was relaxed on 36 k-points, and the energy is on 121 k-points, with Methfessel–Paxton smearing of 0.3 eV and, where its faces differ, a dipole correction. A relaxation had that only if the slab has a gap and its two vacuum levels differ by over 1 eV. The closed cell has the same points in the plane, and its cut was opened by lengthening its third vector, with fewer points along that as it opens, which can move the curve's tail by up to 3% of the work. All values are from plane waves to 600 eV and the PAW datasets Cu_GW and Al. Stresses were corrected for the basis's Pulay stress. The clean cells were run without spin. PBEsol, RPBE and r²SCAN+rVV10 repeated the key energies, and the traction at r²SCAN's peak, as single points on its structures, strained to their own lattices, but for r²SCAN+rVV10, which is on r²SCAN's. The other functionals had the starting moments of r²SCAN's magnetic states, and tried no others. Bader's charges are from critic2. Neighbours are listed out to 3.08 Å, or to 1.22 times the nearest one's distance if that is more, and gaps are those on the k-mesh. There is no spin–orbit coupling, zero-point motion or temperature.", "known_errors": "On the cases calculated so far, the main method missed its check against published measurements, most of them taken from abstracts or at second hand: against solutes' measured enthalpies of segregation to elements' surfaces, the sign was right in 63 of 69. The size was off by 85% (0.33 eV) at the median of 30, and typically 1.7 times the measured one, and the order was right in 87% of the pairs whose measurements differ by over 30%. In a few tests, a finer k-mesh, a thicker slab or single points in a second code, our DFT code, moved a guest's change in the relaxed work by about 0.01 eV, or under 1% of its cell's work. A harder search of 9 random cases moved none by over 0.01 eV. Those forms are included, but a face, or a guest on a site, may have a lower one too. The changes in the rigid work and the traction depend far more on the guest's form, and on how it lies to the cut: with N in AlN, two equally low forms give the first as 0.0 and −1.0 eV. ", "change_in_the_relaxed_work_eV_per_guest": {"r2SCAN": -0.09, "PBEsol": -0.12, "RPBE": 0.05, "r2SCAN+rVV10": -0.17}, "agreement_on_that_change": "The methods disagree on the sign. They span 0.22 eV, or 205% of their mean size.", "change_in_the_relaxed_work_percent": {"r2SCAN": -1.7, "PBEsol": -2.0, "RPBE": 1.1, "r2SCAN+rVV10": -2.6}, "change_in_the_rigid_work_eV_per_guest": {"r2SCAN": -0.07, "PBEsol": -0.1, "RPBE": 0.06, "r2SCAN+rVV10": -0.13}, "change_in_the_peak_traction_percent": {"r2SCAN": -1.3, "PBEsol": -3.3, "RPBE": 0.2, "r2SCAN+rVV10": -1.7}, "agreement_on_the_traction's_change": "A method is within 1.5 percentage points of zero, so the sign is unsure. The methods span 3.5 percentage points, or 215% of their mean size.", "relaxed_work_of_separation_J_per_m2": {"with_guests": {"r2SCAN": 3.42, "PBEsol": 3.57, "RPBE": 2.52, "r2SCAN+rVV10": 3.97}, "clean": {"r2SCAN": 3.48, "PBEsol": 3.64, "RPBE": 2.49, "r2SCAN+rVV10": 4.07}}, "peak_traction_GPa": {"with_guests": {"r2SCAN": 23.2, "PBEsol": 24.1, "RPBE": 18.3, "r2SCAN+rVV10": 24.8}, "clean": {"r2SCAN": 23.5, "PBEsol": 24.9, "RPBE": 18.2, "r2SCAN+rVV10": 25.2}}, "cut": {"bonds_broken_in_the_cell": "16 Cu–Cu of 2.53 Å", "outermost_atoms": "4 Cu on both faces", "gap_between_its_atomic_planes_ang": 1.79}, "perfect_crystal_r2SCAN": {"space_group": "Fm-3m (225)", "conventional_cell_to_which_the_indices_refer": {"a_ang": 3.573}, "atoms": [{"element": "Cu", "neighbours_ang": "12 Cu at 2.527", "bader_charge_e": 0.0}]}, "guest_in_the_crystal_r2SCAN": {"distance_from_the_cut's_middle_ang": 0.91, "neighbours_ang": "4 Cu at 2.527, 8 Cu at 2.560", "bader_charge_e": 1.65, "expansion_along_the_normal_on_the_coarser_mesh_ang": 0.12, "that_on_the_finer_mesh_estimated_from_its_remaining_stress_ang": 0.1, "starts_on_the_coarser_mesh": [{"start": "one of the search's", "ended": "as the one given"}], "structure": {"cell_ang": [[5.053, 0.0, 0.0], [0.0, 5.053, 0.0], [0.0, 0.0, 14.417]], "atoms_ang": ["Cu 1.266 1.266 0.929", "Cu 2.527 2.527 2.732", "Cu 3.790 3.790 4.518", "Cu 5.053 5.053 6.307", "Cu 6.317 6.317 8.097", "Cu 7.580 7.580 9.883", "Cu 8.841 8.841 11.686", "Cu 1.266 3.787 0.929", "Cu 2.527 5.053 2.725", "Cu 3.790 6.317 4.518", "Cu 5.053 7.580 6.307", "Cu 6.317 8.844 8.097", "Cu 7.580 10.107 9.890", "Cu 8.841 11.373 11.686", "Cu 10.107 12.634 13.516", "Cu 3.787 1.266 0.929", "Cu 5.053 2.527 2.725", "Cu 6.317 3.790 4.518", "Cu 7.580 5.053 6.307", "Cu 8.844 6.317 8.097", "Cu 10.107 7.580 9.890", "Cu 11.373 8.841 11.686", "Cu 12.634 10.107 13.516", "Cu 3.787 3.787 0.929", "Cu 5.053 5.053 2.732", "Cu 6.317 6.317 4.518", "Cu 7.580 7.580 6.307", "Cu 8.844 8.844 8.097", "Cu 10.107 10.107 9.883", "Cu 11.373 11.373 11.686", "Cu 12.634 12.634 13.516", "Al 10.107 10.107 13.516"]}}, "guest_on_a_face_r2SCAN": {"face": "upper", "height_over_the_host's_outermost_atom_ang": 0.06, "neighbours_ang": "4 Cu at 2.528, 4 Cu at 2.558", "bader_charge_e": 1.22, "work_function_eV": 4.54, "starts_on_the_coarser_mesh": [{"start": "one of the search's", "ended": "as the one given"}], "structure": {"cell_ang": [[5.053, 0.0, 0.0], [0.0, 5.053, 0.0], [0.0, 0.0, 25.0]], "atoms_ang": ["Cu 1.263 1.263 6.292", "Cu 2.527 2.527 8.021", "Cu 3.790 3.790 9.818", "Cu 5.053 5.053 11.610", "Cu 6.317 6.317 13.397", "Cu 7.580 7.580 15.176", "Cu 8.839 8.839 16.975", "Cu 1.263 3.790 6.292", "Cu 2.527 5.053 8.021", "Cu 3.790 6.317 9.818", "Cu 5.053 7.580 11.610", "Cu 6.317 8.843 13.397", "Cu 7.580 10.107 15.189", "Cu 8.839 11.375 16.975", "Cu 10.107 12.634 18.732", "Cu 3.790 1.263 6.292", "Cu 5.053 2.527 8.021", "Cu 6.317 3.790 9.818", "Cu 7.580 5.053 11.610", "Cu 8.843 6.317 13.397", "Cu 10.107 7.580 15.189", "Cu 11.375 8.839 16.975", "Cu 12.634 10.107 18.732", "Cu 3.790 3.790 6.292", "Cu 5.053 5.053 8.021", "Cu 6.317 6.317 9.818", "Cu 7.580 7.580 11.610", "Cu 8.843 8.843 13.397", "Cu 10.107 10.107 15.195", "Cu 11.375 11.375 16.975", "Cu 12.634 12.634 18.742", "Al 10.107 10.107 18.800"]}}, "clean_slab_r2SCAN": {"work_function_eV": 4.56, "largest_move_from_the_crystal's_sites_ang": 0.03}, "rigid_opening_with_guests_r2SCAN": {"columns": ["opening_ang", "energy_J_per_m2", "traction_GPa"], "rows": ["0 | 0.0 | 0.95", "0.25 | 0.266 | 17.7", "0.45 | 0.679 | 22.6", "0.56 | 0.934 | 23.2", "0.65 | 1.143 | 22.9", "0.9 | 1.69 | 20.3", "1.4 | 2.501 | 12.4", "2.2 | 3.133 | 4.79", "apart | 3.467 | –"]}, "rigid_opening_clean_r2SCAN": {"columns": ["opening_ang", "energy_J_per_m2", "traction_GPa"], "rows": ["0 | 0.0 | 0.1", "0.25 | 0.249 | 17.7", "0.45 | 0.664 | 22.7", "0.58 | 0.967 | 23.5", "0.65 | 1.13 | 23.3", "0.9 | 1.684 | 20.7", "1.4 | 2.515 | 12.8", "2.2 | 3.167 | 4.8", "apart | 3.513 | –"]}, "run_times": ["r²SCAN relaxation of the crystal, in VASP (1 atoms): 227 s on 16 vCPUs (AMD EPYC).", "a search of cuts and their faces on the learned potential PET-MAD (8 atoms): 60 s on 16 vCPUs (AMD EPYC).", "r²SCAN relaxation of a slab, in VASP (8 atoms): 139 s on 16 vCPUs (AMD EPYC).", "r²SCAN relaxation of a slab, from a shake, in VASP (8 atoms): 301 s on 16 vCPUs (AMD EPYC).", "a search of faces in a wider cell on the learned potential PET-MAD (32 atoms): 388 s on 16 vCPUs (AMD EPYC).", "r²SCAN relaxation of a slab, in VASP, 2 runs (32 atoms): 403 to 767 s each on 32 vCPUs (AMD EPYC, Intel Xeon).", "r²SCAN relaxation of a slab, from a shake, in VASP (32 atoms): 2,096 s on 32 vCPUs (AMD EPYC).", "a search of a guest's sites on the learned potential PET-MAD (32 atoms): 69 s on 16 vCPUs (AMD EPYC).", "r²SCAN single point of the closed cell, in VASP, 3 runs (32 atoms): 682 to 801 s each on 32 vCPUs (AMD EPYC).", "r²SCAN single point of a slab, in VASP, 4 runs (32 atoms): 613 to 1,058 s each on 32 vCPUs (AMD EPYC).", "r²SCAN single point of a partly opened cut, in VASP, 14 runs (32 atoms): 418 to 800 s each on 32 vCPUs (AMD EPYC, Intel Xeon).", "PBEsol relaxation of the crystal, in VASP (1 atoms): 38 s on 16 vCPUs (AMD EPYC).", "PBEsol single point of the closed cell, in VASP, 2 runs (32 atoms): 335 to 482 s each on 32 vCPUs (AMD EPYC, Intel Xeon).", "PBEsol single point of a slab, in VASP, 4 runs (32 atoms): 492 to 590 s each on 32 vCPUs (AMD EPYC).", "PBEsol single point of a partly opened cut, in VASP, 2 runs (32 atoms): 372 to 432 s each on 32 vCPUs (AMD EPYC).", "RPBE relaxation of the crystal, in VASP (1 atoms): 43 s on 16 vCPUs (AMD EPYC).", "RPBE single point of the closed cell, in VASP, 2 runs (32 atoms): 410 to 449 s each on 32 vCPUs (AMD EPYC, Intel Xeon).", "RPBE single point of a slab, in VASP, 4 runs (32 atoms): 577 to 746 s each on 32 vCPUs (AMD EPYC).", "RPBE single point of a partly opened cut, in VASP, 2 runs (32 atoms): 307 to 368 s each on 32 vCPUs (Intel Xeon).", "r²SCAN+rVV10 single point of the closed cell, in VASP, 2 runs (32 atoms): 525 to 829 s each on 32 vCPUs (AMD EPYC).", "r²SCAN+rVV10 single point of a slab, in VASP, 4 runs (32 atoms): 783 to 994 s each on 32 vCPUs (AMD EPYC, Intel Xeon).", "r²SCAN+rVV10 single point of a partly opened cut, in VASP, 2 runs (32 atoms): 394 to 972 s each on 32 vCPUs (AMD EPYC, Intel Xeon).", "r²SCAN relaxation of the crystal with its guest, in VASP (32 atoms): 738 s on 32 vCPUs (Intel Xeon)."]}